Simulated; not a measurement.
{"formula": "La2MgTe4", "space_group": "I-42d", "property": "surface energy and band edges", "of": {"face": "(1 1 0)", "terminations": ["LaTe, with Te at 0.68 Å beneath it as cut", "Mg, with LaTe at 0.85 Å beneath it as cut"]}, "method": {"name": "r²SCAN+rVV10 on a slab", "program": "dft"}, "notes": ["The cut breaks 12.0 La–Te (3.15 to 3.51 Å) and 3.0 Mg–Te (2.95 Å) bonds per nm², besides 3.0 Mg–Te (3.65 Å) contacts, for the two new faces together.", "The slab's two sides differ, so its energy and stress are their means, and any pair of numbers is in the order of the terminations.", "The slab is bare and stoichiometric. A learned potential (PET-OMat) chose its cut.", "The values leave out spin–orbit coupling.", "The remaining notes are on the crystal's structure and ground state.", "The gap in r²SCAN+rVV10 is typically 20 to 30% too narrow, by our tests.", "With spin–orbit coupling a gap in r²SCAN+rVV10 is usually too narrow, so it needn't be nearer the real one than the gap without."], "caution": "Some of these results are doubtful; see the notes after them.", "values": {"mean_surface_energy_J_per_m2": null, "ionisation_energy_eV": null, "electron_affinity_eV": null}, "structure": {"cell": {"a": 9.357, "c": 10.041}, "sites": [["Mg", "4a", 0, 0, 0], ["La", "8d", 0.379, 0.25, 0.125], ["Te", "16e", 0.0692, 0.1986, 0.3058]], "relaxed_in": "r²SCAN+rVV10", "starting_structure": "a guess, made by putting other elements into a known structure and scaling its cell", "slab": {"atoms": 42, "thickness_A": 19.8, "surface_cell": {"a": 8.31, "b": 8.31, "gamma": 105.6}}}, "ground_state": {"method": "r²SCAN+rVV10", "program": "dft", "energy_above_hull_meV_per_atom": 87, "magnetic_order": "none"}, "notes_on_the_results": {"notes": ["As cut, the slab has an electric field inside, from a polar cut or from charge that passes between its sides, and it wasn't relaxed. Another termination of this face needn't have one. Such a field tilts a slab's levels, and makes its energy depend on its thickness. So its figures are unreliable, and none is given as a value."], "on_the_method": {"known_error": "None applies, since it gives no value."}}, "run_times": {"this_property": ["The learned potential PET-OMat, first guess at the structure, which DFT may not use (14 atoms): 8 s on 4 vCPUs (AMD EPYC).", "The learned potential PET-OMat, screening and relaxations of candidate slabs, 4 runs (at most 128 atoms): from 1.9 min (1 face) to 12 min (12 faces) on 16 vCPUs (AMD EPYC), summing to 19 min.", "r²SCAN+rVV10 single point, 35 runs: from 11 s (28 atoms, 24 k-points) to 7.0 min (84 atoms, 28 k-points, cell with vacuum) on 16 vCPUs, summing to 67 min.", "r²SCAN+rVV10 single point, 4 runs (14 atoms): from 19 s (42 k-points) to 39 s (45 k-points) on 4 vCPUs, summing to 2.0 min.", "r²SCAN+rVV10 relaxation in a fixed cell, 9 runs (cell with vacuum): from 22 s (28 atoms, 4 k-points, 5 steps) to 8.5 min (112 atoms, 6 k-points, 10 steps) on 16 vCPUs, summing to 19 min.", "r²SCAN+rVV10 single point with band energies, 4 runs (cell with vacuum): from 92 s (42 atoms, 9 k-points, bands at 20 k-points) to 6.1 min (84 atoms, 6 k-points, bands at 17 k-points) on 16 vCPUs (AMD EPYC), summing to 18 min.", "r²SCAN+rVV10 single point with band energies, 2 runs (14 atoms, bands at 1 k-point): 6 s (16 k-points) and 20 s (32 k-points) on 4 vCPUs.", "HSE06 single point with band energies (14 atoms, 32 k-points, bands at 1 k-point): 34 s on 16 vCPUs (AMD EPYC).", "HSE06 single point, 2 runs (56 atoms, 2 k-points, cell with vacuum): 78 s to 3.9 min each on 16 vCPUs.", "Together these used 34 vCPU-hours.", "These runs were for 10 cuts of its faces together."]}}